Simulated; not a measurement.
{"series": "Pairs of an interstitial H with a defect on a site of O in polar Hf0.5Zr0.5O2 with its cations ordered, at the charge -1", "what_changes": "the partner", "about": "These values are gathered from the members' own records, and the series may have further members that aren't given here. A pair of members is compared in the methods that have both. The methods disagree on it if two put it in opposite orders, each by more than any stated margin, and it's otherwise too close to tell if one is within that margin. Signs are counted likewise. A percentage is null where the mean size is within the margin. Agreement between methods doesn't show that they're right.", "quantities": [{"quantity": "the relaxation volume with the Fermi level tied to the valence band's edge, in Å³", "methods_and_checks": ["Plane-wave PAW DFT, from supercells' stresses, with each method on its own lattice. Against measurements, and as a share of their mean size, HSE06 missed the volumes of 12 dopants in Si, Ge, GaAs and diamond by 20% on average, the pressure shifts of 16 levels in Si, Ge, GaAs and InP by 19%, and the traceless dipoles of 6 defects in Si and diamond by 26%, with every clear sign right. Most of those levels' shifts are largely the band's own. No other host was checked, and so no oxide or nitride."], "members": [{"member": "C on a site of O", "HSE06": 7.1, "DD-r²SCAN": 7.4, "r²SCAN": 7.4}, {"member": "a vacancy of O", "HSE06": 0.7, "DD-r²SCAN": 0.9, "r²SCAN": 0.8}], "agreement": {"margin": 0.7, "all methods": {"on_each_member's_sign": {"agree": 1, "disagree": 0, "too_close_to_tell": 1}, "on_each_pair's_order": {"agree": 1, "disagree": 0}}, "DD-r²SCAN against HSE06": {"on_each_member's_sign": {"agree": 1, "disagree": 0, "too_close_to_tell": 1}, "on_each_pair's_order": {"agree": 1, "disagree": 0}, "mean_difference": 0.25, "mean_absolute_difference_as_percent_of_the_mean_size": 6.4, "mean_absolute_difference_in_changes_between_members_as_percent_of_their_mean_size": 1.6}, "r²SCAN against HSE06": {"on_each_member's_sign": {"agree": 1, "disagree": 0, "too_close_to_tell": 1}, "on_each_pair's_order": {"agree": 1, "disagree": 0}, "mean_difference": 0.2, "mean_absolute_difference_as_percent_of_the_mean_size": 5.1, "mean_absolute_difference_in_changes_between_members_as_percent_of_their_mean_size": 3.1}}}]}